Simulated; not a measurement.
{"material": "F-43m GaN(110) on F-43m AlP(110)", "family": "junctions of semiconductors and insulators", "design": {"substrate": "AlP", "film": "GaN F-43m", "fit": 1}, "method": "One abrupt interface between two stoichiometric slabs in vacuum, at 0 K, with the film strained to the substrate. Indices are on the axes of each space group's standard setting. Each crystal was relaxed beforehand in r²SCAN+rVV10 in VASP. The learned potential PET-MAD ranked its faces and endings, and with D3 chose the arrangement, and but for magnetic metals and some other magnets set the film's thinning and inner displacements and each slab's far face, which DFT holds as they are. r²SCAN+rVV10 in our DFT code (PAW, 480 eV, dipole correction) relaxed up to 6 Å on each side of the interface, and the same atoms of each slab alone, for up to three pairs of endings. The values are those of the pair with the highest work of separation less the cost of its two cuts, which is the potential's less what the bare slabs gain in DFT. Band edges are those of the unstrained bulk crystals in HSE06, plus any spin–orbit shift from r²SCAN in VASP, lined up by the atoms' potentials in each slab's middle, and followed to the interface along any field there.", "check_against_measurements": {"summary": "The valence offsets were compared with published measurements on 103 pairs, whatever face was measured, and the conduction offsets on 40, many of them derived from measured gaps. They were 0.91 and 0.93 eV off (root mean square). Half of the valence offsets were within 0.38 eV, but 19 missed by over 1 eV, and the worst by 3.9 eV. Sorted afterwards, those with a face that is said to be made neutral by a partly filled plane, or with a warning of a field, did no better than predicting no change, and those with a gap of over 6 eV were about 1.2 eV off. The work and the dipole are unchecked. About a fifth of the library was added after this comparison: most of its magnets, ordered alloys and semimetals, every crystal of over 24 atoms, and those with Pr, Nd or a noble gas.", "properties": {"valence offset": {"bar": "missed, with a mean error in a change of 0.92 eV, against a bar of 0.35 and 1.76 for predicting no change", "least_change_taken_as_resolved": "0.95 eV"}, "conduction offset": {"bar": "missed, with a mean error in a change of 0.70 eV, against a bar of 0.35 and 1.42 for predicting no change", "least_change_taken_as_resolved": "0.95 eV"}}}, "known_limit": "Our DFT code often warns that a k-mesh, which is shifted off Γ, lacks the crystal's symmetry. For 107 bulk crystals with that warning, the HSE06 gaps were within 0.1 eV of VASP's. Its effect on the slabs is untested.", "warnings": ["Nothing tests how far the two crystals would react in time, or whether this interface could be grown. Other faces, endings or oxygen contents can give very different values."], "substrate": {"formula": "AlP", "space_group": "F-43m", "lattice_lengths_A": [5.464, 5.464, 5.464], "face": "(110)", "cells_in_the_ending": 1, "outer_planes_before_relaxing": "AlP, AlP at 1.9 Å", "on_the_relaxed_bare_face": "each element's outermost atom lies at a depth of 0.0 Å for P and 0.6 Å for Al", "hse06_gap_eV": 2.27, "r2scan_rvv10_gap_without_spin_orbit_coupling_eV": 1.86, "spin_orbit_coupling_included": false, "bare_ionisation_energy_eV": 6.28, "bare_electron_affinity_eV": 4.02}, "film": {"formula": "GaN", "space_group": "F-43m", "lattice_lengths_A": [4.497, 4.497, 4.497], "face": "(110)", "cells_in_the_ending": 1, "outer_planes_before_relaxing": "GaN, GaN at 1.6 Å", "on_the_relaxed_bare_face": "each element's outermost atom lies at a depth of 0.0 Å for N and 0.2 Å for Ga", "note": "The lattice lengths are the unstrained crystal's, and the bare levels the strained film's.", "hse06_gap_eV": 3.0, "r2scan_rvv10_gap_without_spin_orbit_coupling_eV": 2.14, "spin_orbit_coupling_included": true, "bare_ionisation_energy_eV": 6.66, "bare_electron_affinity_eV": 3.65}, "fit": "3 cells of GaN(110) on 2 of AlP(110), with [1-1-2] along [001], in 42.2 Å² and 112 atoms; the film is strained by −0.8% and −0.8% in the plane and +0.5% along its normal", "values": {"valence_offset_eV": -0.69, "conduction_offset_eV": 0.05, "work_of_separation_J_per_m2": 2.01, "shortest_distance_across_A": 1.77, "interface_dipole_eV": -0.32, "alignment": "between types I and II, as the two conduction edges are nearly level"}, "standard_errors": {}, "definitions": {"valence_offset_eV": "The film's valence edge less the substrate's.", "conduction_offset_eV": "The film's conduction edge less the substrate's.", "work_of_separation_J_per_m2": "The energy to part the interface into two relaxed slabs, with the film still strained.", "shortest_distance_across_A": "The shortest distance between an atom of the substrate and one of the film.", "interface_dipole_eV": "How far joining raises the film's levels against the substrate's, from where a common vacuum level puts them."}, "search": ["the learned potential PET-MAD, with D3's dispersion, relaxed 32 placings, and has a work of separation of 1.92 J/m² for this one", "AlP ends, before relaxing and in one cell of its face, in AlP, AlP at 1.9 Å", "GaN ends, before relaxing and in one cell of its face, in GaN, GaN at 1.6 Å"], "other_endings": [], "bonding": "shortest distance across 1.77 Å (N–P, the film's atom first); contacts within 1.17 times their covalent radii and 0.7 Å of both atoms' shortest: N–P 2.4 per nm² at 1.77 Å, N–Al 4.7 per nm² at 1.85–1.94 Å, Ga–P 2.4 per nm² at 2.29 Å, Ga–Al 2.4 per nm² at 2.53 Å", "structure": {"cell_A": [[0.0, 5.464, 0.0], [-7.727, 0.0, 0.0], [0.0, 0.0, 50.4]], "symbols": "Al P Al P Al P Al P Al P Al P Al P Al P Al P Al P Al P Al P Al P Al P Al P Al P Al P Al P Al P Al P Ga N Ga N Ga N Ga N Ga N Ga N Ga N Ga N Ga N Ga N Ga N Ga N Ga N Ga N Ga N Ga N Ga N Ga N Ga N Ga N Ga N Ga N Ga N Ga N Ga N Ga N Ga N Ga N Ga N Ga N Ga N Ga N Ga N Ga N Ga N Ga N", "substrate_atoms": 40, "positions_from_the_learned_potential_A": [[-1.94, 2.33, 7.43], [-3.87, 1.22, 6.82], [-3.86, 0.0, 8.85], [-1.93, 4.1, 8.94], [-1.93, 2.72, 10.88], [-3.86, 1.34, 10.84], [-3.86, 0.0, 12.79], [-1.93, 4.1, 12.79], [-1.93, 2.73, 14.72], [-3.86, 1.37, 14.72], [-3.86, 0.0, 16.65], [-1.93, 4.1, 16.65], [-1.93, 2.73, 18.58], [-3.86, 1.37, 18.58], [-3.86, 5.42, 20.51], [-1.91, 4.09, 20.57], [-1.91, 2.63, 22.45], [-3.88, 1.45, 22.33], [-4.28, 0.82, 24.56], [-1.44, 3.17, 24.71], [-5.8, 2.33, 7.43], [-0.0, 1.22, 6.82], [-0.0, 0.0, 8.85], [-5.8, 4.1, 8.94], [-5.79, 2.72, 10.88], [-7.73, 1.34, 10.84], [0.0, 0.0, 12.79], [-5.8, 4.1, 12.79], [-5.8, 2.73, 14.72], [0.0, 1.37, 14.72], [0.0, 0.0, 16.65], [-5.8, 4.1, 16.65], [-5.8, 2.73, 18.58], [0.0, 1.37, 18.58], [-0.01, 0.03, 20.52], [-5.83, 4.13, 20.44], [-5.78, 2.76, 22.31], [-7.69, 1.28, 22.53], [-7.67, 5.03, 24.34], [-5.5, 4.33, 24.03], [-7.06, 4.47, 43.34], [-0.1, 2.82, 43.58], [-7.18, 1.9, 42.0], [-0.1, 0.09, 41.96], [-7.18, 4.63, 40.34], [-5.25, 4.63, 40.37], [-7.19, 1.91, 38.77], [-0.1, 0.08, 38.77], [-7.19, 4.64, 37.17], [-5.25, 4.63, 37.17], [-2.04, 0.09, 35.57], [-0.1, 0.08, 35.57], [-7.19, 4.64, 33.97], [-0.1, 2.81, 33.97], [-7.19, 1.91, 32.37], [-0.1, 0.08, 32.37], [-7.19, 4.65, 30.78], [-5.25, 4.63, 30.77], [-7.18, 1.92, 29.21], [-0.09, 0.1, 29.18], [-7.2, 4.69, 27.55], [-5.23, 4.56, 27.54], [-7.26, 1.99, 26.0], [-0.24, 0.22, 26.04], [-1.91, 2.65, 43.34], [-2.67, 0.99, 43.58], [-2.03, 0.08, 42.0], [-2.68, 3.73, 41.96], [-2.03, 2.81, 40.34], [-0.09, 2.81, 40.37], [-2.04, 0.09, 38.77], [-2.68, 3.72, 38.77], [-2.04, 2.82, 37.17], [-0.1, 2.81, 37.17], [-4.61, 3.73, 35.57], [-2.68, 3.72, 35.57], [-2.04, 2.82, 33.97], [-2.68, 0.99, 33.97], [-2.04, 0.09, 32.37], [-2.68, 3.72, 32.37], [-2.04, 2.82, 30.8], [-0.1, 2.82, 30.78], [-2.03, 0.09, 29.2], [-2.68, 3.73, 29.2], [-2.01, 2.8, 27.66], [-0.08, 2.86, 27.63], [-2.23, 0.24, 25.92], [-2.55, 3.67, 25.99], [-4.48, 0.83, 43.34], [-5.25, 4.64, 43.58], [-4.6, 3.72, 42.0], [-5.25, 1.91, 41.96], [-4.61, 0.99, 40.34], [-2.67, 0.98, 40.37], [-4.61, 3.73, 38.77], [-5.25, 1.9, 38.77], [-4.61, 1.0, 37.17], [-2.68, 0.99, 37.17], [-7.19, 1.91, 35.57], [-5.25, 1.9, 35.57], [-4.61, 1.0, 33.97], [-5.25, 4.63, 33.97], [-4.61, 3.73, 32.37], [-5.25, 1.9, 32.37], [-4.61, 0.99, 30.79], [-2.68, 0.99, 30.79], [-4.62, 3.71, 29.19], [-5.26, 1.88, 29.18], [-4.63, 0.94, 27.61], [-2.71, 1.01, 27.66], [-4.57, 3.57, 25.98], [-5.28, 1.76, 25.92]], "relaxed_positions_A": [[-1.94, 2.33, 7.43], [-3.87, 1.22, 6.82], [-3.86, 0.0, 8.85], [-1.93, 4.1, 8.94], [-1.93, 2.72, 10.88], [-3.86, 1.34, 10.84], [-3.86, 0.0, 12.79], [-1.93, 4.1, 12.79], [-1.93, 2.73, 14.72], [-3.86, 1.37, 14.72], [-3.86, 0.0, 16.65], [-1.93, 4.1, 16.65], [-1.93, 2.73, 18.58], [-3.86, 1.37, 18.58], [-3.87, 5.43, 20.52], [-1.91, 4.09, 20.57], [-1.91, 2.64, 22.46], [-3.88, 1.45, 22.34], [-4.26, 0.82, 24.57], [-1.45, 3.15, 24.73], [-5.8, 2.33, 7.43], [-0.0, 1.22, 6.82], [-0.0, 0.0, 8.85], [-5.8, 4.1, 8.94], [-5.79, 2.72, 10.88], [-7.73, 1.34, 10.84], [0.0, 0.0, 12.79], [-5.8, 4.1, 12.79], [-5.8, 2.73, 14.72], [0.0, 1.37, 14.72], [0.0, 0.0, 16.65], [-5.8, 4.1, 16.65], [-5.8, 2.73, 18.58], [0.0, 1.37, 18.58], [-0.02, 0.04, 20.53], [-5.84, 4.14, 20.44], [-5.78, 2.77, 22.32], [-7.69, 1.29, 22.55], [-7.68, 5.03, 24.35], [-5.49, 4.34, 24.04], [-7.05, 4.46, 43.37], [-0.09, 2.8, 43.6], [-7.17, 1.89, 42.03], [-0.09, 0.07, 41.98], [-7.17, 4.62, 40.37], [-5.24, 4.61, 40.4], [-7.18, 1.9, 38.8], [-0.09, 0.07, 38.8], [-7.18, 4.63, 37.2], [-5.24, 4.62, 37.2], [-2.03, 0.08, 35.6], [-0.09, 0.07, 35.6], [-7.18, 4.63, 34.0], [-0.09, 2.8, 34.0], [-7.18, 1.9, 32.4], [-0.09, 0.07, 32.4], [-7.18, 4.63, 30.8], [-5.24, 4.61, 30.8], [-7.17, 1.91, 29.23], [-0.08, 0.08, 29.2], [-7.19, 4.68, 27.57], [-5.23, 4.55, 27.57], [-7.26, 1.98, 26.01], [-0.24, 0.2, 26.06], [-1.9, 2.63, 43.37], [-2.66, 0.98, 43.6], [-2.02, 0.06, 42.03], [-2.67, 3.72, 41.98], [-2.02, 2.8, 40.37], [-0.09, 2.79, 40.4], [-2.03, 0.08, 38.8], [-2.67, 3.71, 38.8], [-2.03, 2.81, 37.2], [-0.09, 2.8, 37.2], [-4.6, 3.72, 35.6], [-2.67, 3.71, 35.6], [-2.03, 2.81, 34.0], [-2.67, 0.98, 34.0], [-2.03, 0.08, 32.4], [-2.67, 3.71, 32.4], [-2.03, 2.81, 30.82], [-0.1, 2.81, 30.81], [-2.02, 0.08, 29.23], [-2.67, 3.72, 29.23], [-2.0, 2.8, 27.68], [-0.07, 2.85, 27.65], [-2.23, 0.23, 25.97], [-2.56, 3.67, 26.02], [-4.48, 0.81, 43.37], [-5.24, 4.62, 43.6], [-4.59, 3.71, 42.03], [-5.25, 1.9, 41.98], [-4.6, 0.98, 40.37], [-2.66, 0.97, 40.4], [-4.6, 3.72, 38.8], [-5.24, 1.89, 38.8], [-4.6, 0.99, 37.2], [-2.67, 0.98, 37.2], [-7.18, 1.9, 35.6], [-5.24, 1.89, 35.6], [-4.6, 0.99, 34.0], [-5.24, 4.62, 34.0], [-4.6, 3.72, 32.4], [-5.24, 1.89, 32.4], [-4.6, 0.98, 30.81], [-2.67, 0.98, 30.82], [-4.61, 3.7, 29.2], [-5.25, 1.87, 29.21], [-4.63, 0.94, 27.62], [-2.7, 1.01, 27.7], [-4.57, 3.56, 25.99], [-5.27, 1.75, 25.94]], "largest_force_eV_per_A": 0.03}, "run_times": ["structure search with the learned potential PET-MAD and D3 (112 atoms): 171 s on 16 vCPUs (Intel Xeon).", "r²SCAN+rVV10 potentials and edges of a bulk crystal in our DFT code, 2 runs (2 atoms): 6 to 12 s each on 16 vCPUs (AMD EPYC).", "HSE06 band edges of a bulk crystal in our DFT code, 2 runs (2 atoms): 4 s each on 16 vCPUs (AMD EPYC).", "r²SCAN+rVV10 relaxation of a slab in our DFT code, 3 runs (40 to 112 atoms): 42 to 188 s each on 16 vCPUs (AMD EPYC, Intel Xeon).", "r²SCAN+rVV10 single point of a slab in our DFT code, 3 runs (40 to 112 atoms): 14 to 85 s each on 16 vCPUs (AMD EPYC)."]}